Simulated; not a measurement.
{"formula": "Gd2H4Se", "space_group": "R-3m", "property": "orbital make-up of the electronic states", "method": {"name": "r²SCAN, with Löwdin's projections of the states", "program": "our DFT code", "known_error": "In our tests on 61 crystals, our DFT code and VASP agreed within 0.05 eV on a centre and 1 point on a share nine times in ten, but another choice of orbitals often changes a share by 10 to 60% of itself, and typically moves a centre by 0.1 eV, or by 0.3 for an early metal's d and 0.7 for a metal's p."}, "notes": ["Our DFT code projects the states on free atoms' orbitals, made orthogonal by Löwdin's method, and our own script averages over energy, so counts and shares are approximate.", "A shell's centre is the mean energy of the middle 80% of its filled states, over all its element's atoms, and its marks are the means around their 10% and 90% points. Its count includes its share of the bonds, so a formally empty shell has one too.", "r²SCAN puts Gd's filled 4f states about 3 eV too high, and its empty ones too low.", "Energies are from the valence-band top, and states are counted down to −12 eV, or −17 for Gd 5d and Se 4p. A shell may have gaps between its marks, so its centre is a mean and needn't be a level. Weight in a distant band can pull a mark far out, and the centre too.", "The shares of the highest filled and the lowest empty state are means over any states that are degenerate with them. Those within 0.3 eV can differ, since a flatter band nearby can outweigh that state.", "The rest of the states lies in shells that aren't named, such as most elements' outer s, or in no orbital, as between the atoms. Most metals' empty p shells aren't projected on, so their neighbours' counts and shares take in part of that weight.", "The d shell of Gd is wide enough to take in part of the neighbours' states, so its weight in the filled states can be too high.", "These states are calculated without spin–orbit coupling, which would split Gd 4f and Se 4p.", "The remaining notes are on the crystal's structure and ground state.", "The gap in r²SCAN is typically 20 to 30% too narrow, by our tests.", "r²SCAN can choose the wrong magnetic order, or give one to a crystal that really has none."], "structure": {"cell": {"a": 3.814, "c": 21.715}, "sites": [["Gd", "6c", 0, 0, 0.2415], ["H", "6c", 0, 0, 0.1373], ["H", "6c", 0, 0, 0.434], ["Se", "3a", 0, 0, 0]], "relaxed_in": "r²SCAN", "starting_structure": "a guess, made by putting other elements into another crystal's structure, and relaxing or resizing it with learned potentials"}, "values": {"filled_shells": {"Gd 5d": {"electrons_per_atom": 1.9, "centre_eV": -3.33, "lower_mark_eV": null, "upper_mark_eV": -1.9}, "Gd 4f": {"electrons_per_atom": 7.1, "centre_eV": -4.81, "lower_mark_eV": -4.9, "upper_mark_eV": -4.7}, "H 1s": {"electrons_per_atom": 1.2, "centre_eV": -3.57, "lower_mark_eV": -5.5, "upper_mark_eV": -1.9}, "Se 4p": {"electrons_per_atom": 4.6, "centre_eV": -2.74, "lower_mark_eV": -4.6, "upper_mark_eV": -1.7}}, "shares_within_0.3_eV_of_the_valence_band_top_percent": {"H 1s": 67, "Gd 4f": 15, "Gd 5d": 8, "Se 4p": 6, "the rest": 4}, "shares_within_0.3_eV_of_the_conduction_band_bottom_percent": {"Gd 4f": 59, "Gd 5d": 34, "Se 4p": 2, "H 1s": 1, "the rest": 4}, "shares_of_the_highest_filled_state_percent": {"H 1s": 73, "Gd 4f": 20, "Se 4p": 3, "Gd 5d": 1, "the rest": 3}, "shares_of_the_lowest_empty_state_percent": {"Gd 5d": 69, "Gd 4f": 25, "Se 4p": 2, "the rest": 4}}, "ground_state": {"method": "r²SCAN", "program": "our DFT code", "energy_above_hull_meV_per_atom": 0, "magnetic_order": "antiferromagnetic"}, "notes_on_the_results": {"notes": ["Part of Gd 5d lies far down, among the s bands, which pull its lower mark down to −6.7 eV, so that isn't given as a value."]}, "run_times": {"this_property": ["Our DFT code, r²SCAN single point with density of states (14 atoms, 112 k-points, 1,080-point k-mesh for the density of states, spin-polarised): 32 s on 16 vCPUs (AMD EPYC)."]}}